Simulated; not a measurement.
{"material": "R-3m LaCuO₂(01-12) on F-43m AlAs(110)", "family": "junctions of semiconductors and insulators", "design": {"substrate": "AlAs", "film": "LaCuO2", "fit": 1}, "method": "One abrupt interface between two stoichiometric slabs in vacuum, at 0 K, with the film strained to the substrate. Indices are on the axes of each space group's standard setting. Each crystal was relaxed beforehand in r²SCAN+rVV10 in VASP. The learned potential PET-MAD ranked its faces and endings, and with D3 chose the arrangement, and but for magnetic metals and some other magnets set the film's thinning and inner displacements and each slab's far face, which DFT holds as they are. r²SCAN+rVV10 in our DFT code (PAW, 480 eV, dipole correction) relaxed up to 6 Å on each side of the interface, and the same atoms of each slab alone, for up to three pairs of endings. The values are those of the pair with the highest work of separation less the cost of its two cuts, which is the potential's less what the bare slabs gain in DFT. Band edges are those of the unstrained bulk crystals in HSE06, plus any spin–orbit shift from r²SCAN in VASP, lined up by the atoms' potentials in each slab's middle, and followed to the interface along any field there.", "check_against_measurements": {"summary": "The valence offsets were compared with published measurements on 103 pairs, whatever face was measured, and the conduction offsets on 40, many of them derived from measured gaps. They were 0.91 and 0.93 eV off (root mean square). Half of the valence offsets were within 0.38 eV, but 19 missed by over 1 eV, and the worst by 3.9 eV. Sorted afterwards, those with a face that is said to be made neutral by a partly filled plane, or with a warning of a field, did no better than predicting no change, and those with a gap of over 6 eV were about 1.2 eV off. The work and the dipole are unchecked. About a fifth of the library was added after this comparison: most of its magnets, ordered alloys and semimetals, every crystal of over 24 atoms, and those with Pr, Nd or a noble gas.", "properties": {"valence offset": {"bar": "missed, with a mean error in a change of 0.92 eV, against a bar of 0.35 and 1.76 for predicting no change", "least_change_taken_as_resolved": "0.95 eV"}, "conduction offset": {"bar": "missed, with a mean error in a change of 0.70 eV, against a bar of 0.35 and 1.42 for predicting no change", "least_change_taken_as_resolved": "0.95 eV"}}}, "known_limit": "Our DFT code often warns that a k-mesh, which is shifted off Γ, lacks the crystal's symmetry. For 107 bulk crystals with that warning, the HSE06 gaps were within 0.1 eV of VASP's. Its effect on the slabs is untested.", "warnings": ["Nothing tests how far the two crystals would react in time, or whether this interface could be grown. Other faces, endings or oxygen contents can give very different values."], "caution": "Some of these results are doubtful; see the notes after them.", "substrate": {"formula": "AlAs", "space_group": "F-43m", "lattice_lengths_A": [5.667, 5.667, 5.667], "face": "(110)", "cells_in_the_ending": 1, "outer_planes_before_relaxing": "AlAs, AlAs at 2.0 Å", "on_the_relaxed_bare_face": "each element's outermost atom lies at a depth of 0.0 Å for As and 0.7 Å for Al", "hse06_gap_eV": 1.98, "r2scan_rvv10_gap_without_spin_orbit_coupling_eV": 1.76, "spin_orbit_coupling_included": true, "bare_ionisation_energy_eV": 5.74, "bare_electron_affinity_eV": 3.76}, "film": {"formula": "LaCuO2", "space_group": "R-3m", "lattice_lengths_A": [3.832, 3.832, 16.906], "face": "(01-12)", "cells_in_the_ending": 1, "outer_planes_before_relaxing": "O, LaCu at 0.7 Å, O at 1.3 Å", "on_the_relaxed_bare_face": "each element's outermost atom lies at a depth of 0.0 Å for O, 0.6 Å for La and 0.6 Å for Cu", "note": "The lattice lengths are the unstrained crystal's, and the bare levels the strained film's.", "hse06_gap_eV": 3.82, "r2scan_rvv10_gap_without_spin_orbit_coupling_eV": 2.72, "spin_orbit_coupling_included": true, "bare_ionisation_energy_eV": 5.38, "bare_electron_affinity_eV": 1.57}, "fit": "6 cells of LaCuO₂(01-12) on 6 of AlAs(110), with [2-1-10] along [001], in 136.3 Å² and 252 atoms; the film is strained by −0.7% and −1.4% in the plane and +1.1% along its normal", "values": {"valence_offset_eV": -1.49, "conduction_offset_eV": 0.34, "work_of_separation_J_per_m2": 0.88, "shortest_distance_across_A": 1.78, "interface_dipole_eV": -1.85, "alignment": "straddling (type I), with the lower conduction edge in AlAs and the higher valence edge in AlAs"}, "standard_errors": {}, "definitions": {"valence_offset_eV": "The film's valence edge less the substrate's.", "conduction_offset_eV": "The film's conduction edge less the substrate's.", "work_of_separation_J_per_m2": "The energy to part the interface into two relaxed slabs, with the film still strained.", "shortest_distance_across_A": "The shortest distance between an atom of the substrate and one of the film.", "interface_dipole_eV": "How far joining raises the film's levels against the substrate's, from where a common vacuum level puts them."}, "search": ["the learned potential PET-MAD, with D3's dispersion, relaxed 32 placings, and has a work of separation of 0.91 J/m² for this one", "AlAs ends, before relaxing and in one cell of its face, in AlAs, AlAs at 2.0 Å", "LaCuO₂ ends, before relaxing and in one cell of its face, in O, LaCu at 0.7 Å, O at 1.3 Å"], "other_endings": [], "bonding": "shortest distance across 1.78 Å (O–Al, the film's atom first); contacts within 1.17 times their covalent radii and 0.7 Å of both atoms' shortest: O–Al 2.9 per nm² at 1.78–1.81 Å, Cu–As 0.7 per nm² at 2.91 Å, La–As 5.1 per nm² at 3.04–3.63 Å, La–Al 1.5 per nm² at 3.64–3.69 Å", "structure": {"cell_A": [[0.0, 11.334, 0.0], [-12.022, 0.0, 0.0], [0.0, 0.0, 48.0]], "symbols": "Al As Al As Al As Al As Al As Al As Al As Al As Al As Al As Al As Al As Al As Al As Al As Al As Al As Al As Al As Al As Al As Al As Al As Al As Al As Al As Al As Al As Al As Al As Al As Al As Al As Al As Al As Al As Al As Al As Al As Al As Al As Al As Al As Al As Al As Al As Al As Al As Al As Al As Al As Al As Al As Al As O La Cu O O La Cu O O La Cu O O La Cu O O La Cu O O La Cu O O La Cu O O La Cu O O La Cu O O La Cu O O La Cu O O La Cu O O La Cu O O La Cu O O La Cu O O La Cu O O La Cu O O La Cu O O La Cu O O La Cu O O La Cu O O La Cu O O La Cu O O La Cu O O La Cu O O La Cu O O La Cu O O La Cu O O La Cu O O La Cu O O La Cu O O La Cu O O La Cu O O La Cu O O La Cu O O La Cu O", "substrate_atoms": 108, "positions_from_the_learned_potential_A": [[-8.02, 10.91, 7.22], [-6.01, 4.08, 6.54], [-6.01, 2.85, 8.66], [-8.02, 1.43, 8.78], [-8.01, 11.32, 10.78], [-6.01, 4.22, 10.74], [-6.01, 2.83, 12.76], [-8.01, 1.42, 12.76], [-8.01, 0.0, 14.76], [-6.01, 4.25, 14.76], [-6.01, 2.83, 16.77], [-8.01, 1.42, 16.77], [-8.04, 11.32, 18.75], [-6.03, 4.27, 18.76], [-6.01, 2.78, 20.71], [-8.06, 1.49, 20.67], [-7.9, 0.2, 22.69], [-5.88, 3.89, 22.89], [-8.02, 5.24, 7.22], [-6.01, 9.75, 6.54], [-6.01, 8.52, 8.66], [-8.02, 7.09, 8.78], [-8.01, 5.65, 10.78], [-6.01, 9.89, 10.74], [-6.01, 8.5, 12.76], [-8.01, 7.08, 12.76], [-8.01, 5.67, 14.76], [-6.01, 9.92, 14.76], [-6.01, 8.5, 16.77], [-8.01, 7.08, 16.77], [-8.04, 5.71, 18.83], [-6.04, 9.89, 18.79], [-6.08, 8.55, 20.88], [-8.02, 7.07, 20.93], [-7.89, 5.39, 22.77], [-6.02, 9.89, 22.95], [-4.01, 10.91, 7.22], [-2.01, 4.08, 6.54], [-2.0, 2.85, 8.66], [-4.01, 1.43, 8.78], [-4.01, 11.32, 10.78], [-2.0, 4.22, 10.74], [-2.0, 2.83, 12.76], [-4.01, 1.42, 12.76], [-4.01, 0.0, 14.76], [-2.0, 4.25, 14.76], [-2.0, 2.83, 16.77], [-4.01, 1.42, 16.77], [-4.02, 11.26, 18.68], [-1.98, 4.27, 18.75], [-1.95, 2.74, 20.66], [-4.0, 1.41, 20.6], [-4.06, 10.88, 22.08], [-2.03, 4.04, 22.69], [-4.01, 5.24, 7.22], [-2.01, 9.75, 6.54], [-2.0, 8.52, 8.66], [-4.01, 7.09, 8.78], [-4.01, 5.65, 10.78], [-2.0, 9.89, 10.74], [-2.0, 8.5, 12.76], [-4.01, 7.08, 12.76], [-4.01, 5.67, 14.76], [-2.0, 9.92, 14.76], [-2.0, 8.5, 16.77], [-4.01, 7.08, 16.77], [-4.02, 5.65, 18.72], [-1.99, 9.9, 18.74], [-1.98, 8.44, 20.71], [-4.06, 7.12, 20.69], [-4.03, 5.18, 22.07], [-2.1, 9.67, 22.76], [-0.0, 10.91, 7.22], [-10.02, 4.08, 6.54], [-10.02, 2.85, 8.66], [-0.0, 1.43, 8.78], [-12.02, 11.32, 10.78], [-10.02, 4.22, 10.74], [-10.02, 2.83, 12.76], [0.0, 1.42, 12.76], [0.0, 0.0, 14.76], [-10.02, 4.25, 14.76], [-10.02, 2.83, 16.77], [-12.02, 1.42, 16.77], [-11.98, 11.32, 18.78], [-10.02, 4.25, 18.78], [-10.09, 2.89, 20.84], [-12.0, 1.34, 20.82], [-0.17, 11.26, 22.87], [-10.1, 4.22, 22.88], [-0.0, 5.24, 7.22], [-10.02, 9.75, 6.54], [-10.02, 8.52, 8.66], [-0.0, 7.09, 8.78], [-12.02, 5.65, 10.78], [-10.02, 9.89, 10.74], [-10.02, 8.5, 12.76], [0.0, 7.08, 12.76], [0.0, 5.67, 14.76], [-10.02, 9.92, 14.76], [-10.02, 8.5, 16.77], [-12.02, 7.08, 16.77], [-11.99, 5.7, 18.79], [-10.01, 9.86, 18.82], [-9.99, 8.62, 20.99], [-11.97, 7.11, 20.82], [-0.18, 5.63, 22.77], [-9.97, 10.04, 23.01], [-10.25, 7.35, 41.46], [-9.03, 9.24, 40.95], [-11.91, 7.35, 40.82], [-1.59, 11.13, 40.29], [-9.1, 9.24, 38.59], [-1.73, 7.35, 37.89], [-10.76, 9.24, 37.89], [-0.39, 9.24, 37.2], [-1.86, 7.34, 35.46], [-0.52, 9.24, 34.78], [-9.54, 7.35, 34.78], [-11.2, 11.14, 34.1], [-0.66, 9.23, 32.34], [-11.33, 7.35, 31.66], [-2.32, 9.24, 31.65], [-10.0, 9.26, 30.97], [-11.44, 7.31, 29.25], [-10.06, 9.21, 28.65], [-1.07, 7.28, 28.55], [-2.76, 11.3, 27.84], [-10.05, 9.43, 26.33], [-2.58, 7.51, 25.4], [-11.79, 9.52, 26.02], [-1.5, 9.34, 26.0], [-4.23, 7.35, 41.46], [-3.02, 9.24, 40.95], [-5.9, 7.35, 40.82], [-7.6, 11.13, 40.29], [-3.09, 9.24, 38.59], [-7.74, 7.35, 37.89], [-4.75, 9.24, 37.89], [-6.4, 9.24, 37.2], [-7.87, 7.34, 35.46], [-6.53, 9.24, 34.78], [-3.52, 7.35, 34.78], [-5.19, 11.14, 34.1], [-6.67, 9.23, 32.34], [-5.32, 7.35, 31.66], [-8.33, 9.24, 31.65], [-3.98, 9.26, 30.97], [-5.42, 7.4, 29.17], [-3.98, 9.26, 28.5], [-7.1, 7.35, 28.49], [-8.72, 11.18, 28.17], [-4.05, 9.28, 26.05], [-9.14, 7.46, 25.42], [-5.76, 9.07, 25.55], [-7.54, 8.92, 25.57], [-10.25, 11.12, 41.46], [-9.03, 1.68, 40.95], [-11.91, 11.13, 40.82], [-1.59, 3.57, 40.29], [-9.1, 1.68, 38.59], [-1.73, 11.13, 37.89], [-10.76, 1.68, 37.89], [-0.39, 1.68, 37.2], [-1.86, 11.12, 35.46], [-0.52, 1.69, 34.78], [-9.54, 11.13, 34.78], [-11.2, 3.59, 34.1], [-0.66, 1.67, 32.34], [-11.33, 11.13, 31.66], [-2.32, 1.68, 31.65], [-10.0, 1.7, 30.97], [-11.48, 11.11, 29.26], [-10.2, 1.68, 28.55], [-1.1, 11.21, 28.55], [-2.81, 3.59, 27.55], [-9.91, 1.67, 26.17], [-2.7, 11.15, 25.47], [-11.43, 1.28, 25.29], [-0.82, 0.79, 24.29], [-4.23, 11.12, 41.46], [-3.02, 1.68, 40.95], [-5.9, 11.13, 40.82], [-7.6, 3.57, 40.29], [-3.09, 1.68, 38.59], [-7.74, 11.13, 37.89], [-4.75, 1.68, 37.89], [-6.4, 1.68, 37.2], [-7.87, 11.12, 35.46], [-6.53, 1.69, 34.78], [-3.52, 11.13, 34.78], [-5.19, 3.59, 34.1], [-6.67, 1.67, 32.34], [-5.32, 11.13, 31.66], [-8.33, 1.68, 31.65], [-3.98, 1.7, 30.97], [-5.33, 11.13, 29.22], [-4.13, 1.71, 28.54], [-7.05, 11.15, 28.76], [-8.71, 3.5, 27.91], [-4.44, 1.66, 25.89], [-8.45, 10.99, 25.82], [-5.97, 1.52, 24.86], [-7.67, 1.25, 24.14], [-10.25, 3.57, 41.46], [-9.03, 5.46, 40.95], [-11.91, 3.58, 40.82], [-1.59, 7.35, 40.29], [-9.1, 5.46, 38.59], [-1.73, 3.57, 37.89], [-10.76, 5.46, 37.89], [-0.39, 5.46, 37.2], [-1.86, 3.56, 35.46], [-0.52, 5.46, 34.78], [-9.54, 3.57, 34.78], [-11.2, 7.37, 34.1], [-0.66, 5.45, 32.34], [-11.33, 3.58, 31.66], [-2.32, 5.46, 31.65], [-10.0, 5.48, 30.97], [-11.59, 3.58, 29.19], [-10.07, 5.42, 28.57], [-1.18, 3.61, 28.37], [-2.72, 7.28, 27.82], [-10.06, 5.21, 26.21], [-3.48, 3.63, 25.32], [-11.6, 5.66, 25.41], [-0.74, 6.42, 24.26], [-4.23, 3.57, 41.46], [-3.02, 5.46, 40.95], [-5.9, 3.58, 40.82], [-7.6, 7.35, 40.29], [-3.09, 5.46, 38.59], [-7.74, 3.57, 37.89], [-4.75, 5.46, 37.89], [-6.4, 5.46, 37.2], [-7.87, 3.56, 35.46], [-6.53, 5.46, 34.78], [-3.52, 3.57, 34.78], [-5.19, 7.37, 34.1], [-6.67, 5.45, 32.34], [-5.32, 3.58, 31.66], [-8.33, 5.46, 31.65], [-3.98, 5.48, 30.97], [-5.39, 3.62, 29.22], [-4.11, 5.52, 28.52], [-7.07, 3.57, 28.6], [-8.79, 7.29, 27.84], [-4.28, 5.65, 25.96], [-8.67, 3.49, 25.51], [-5.95, 5.87, 25.23], [-7.66, 5.82, 24.5]], "relaxed_positions_A": [[-8.02, 10.91, 7.22], [-6.01, 4.08, 6.54], [-6.01, 2.85, 8.66], [-8.02, 1.43, 8.78], [-8.01, 11.32, 10.78], [-6.01, 4.22, 10.74], [-6.01, 2.83, 12.76], [-8.01, 1.42, 12.76], [-8.01, 0.0, 14.76], [-6.01, 4.25, 14.76], [-6.01, 2.83, 16.77], [-8.01, 1.42, 16.77], [-8.04, 11.32, 18.76], [-6.04, 4.27, 18.76], [-6.01, 2.77, 20.71], [-8.07, 1.49, 20.69], [-7.9, 0.2, 22.72], [-5.9, 3.91, 22.88], [-8.02, 5.24, 7.22], [-6.01, 9.75, 6.54], [-6.01, 8.52, 8.66], [-8.02, 7.09, 8.78], [-8.01, 5.65, 10.78], [-6.01, 9.89, 10.74], [-6.01, 8.5, 12.76], [-8.01, 7.08, 12.76], [-8.01, 5.67, 14.76], [-6.01, 9.92, 14.76], [-6.01, 8.5, 16.77], [-8.01, 7.08, 16.77], [-8.04, 5.71, 18.83], [-6.05, 9.89, 18.78], [-6.07, 8.55, 20.87], [-8.02, 7.07, 20.93], [-7.88, 5.41, 22.79], [-6.03, 9.88, 22.94], [-4.01, 10.91, 7.22], [-2.01, 4.08, 6.54], [-2.0, 2.85, 8.66], [-4.01, 1.43, 8.78], [-4.01, 11.32, 10.78], [-2.0, 4.22, 10.74], [-2.0, 2.83, 12.76], [-4.01, 1.42, 12.76], [-4.01, 0.0, 14.76], [-2.0, 4.25, 14.76], [-2.0, 2.83, 16.77], [-4.01, 1.42, 16.77], [-4.02, 11.26, 18.68], [-1.98, 4.27, 18.75], [-1.96, 2.74, 20.65], [-4.0, 1.4, 20.62], [-4.06, 10.84, 22.07], [-2.03, 4.03, 22.7], [-4.01, 5.24, 7.22], [-2.01, 9.75, 6.54], [-2.0, 8.52, 8.66], [-4.01, 7.09, 8.78], [-4.01, 5.65, 10.78], [-2.0, 9.89, 10.74], [-2.0, 8.5, 12.76], [-4.01, 7.08, 12.76], [-4.01, 5.67, 14.76], [-2.0, 9.92, 14.76], [-2.0, 8.5, 16.77], [-4.01, 7.08, 16.77], [-4.02, 5.64, 18.72], [-1.99, 9.91, 18.74], [-1.98, 8.44, 20.7], [-4.06, 7.11, 20.7], [-4.03, 5.17, 22.08], [-2.1, 9.65, 22.77], [-0.0, 10.91, 7.22], [-10.02, 4.08, 6.54], [-10.02, 2.85, 8.66], [-0.0, 1.43, 8.78], [-12.02, 11.32, 10.78], [-10.02, 4.22, 10.74], [-10.02, 2.83, 12.76], [0.0, 1.42, 12.76], [0.0, 0.0, 14.76], [-10.02, 4.25, 14.76], [-10.02, 2.83, 16.77], [-12.02, 1.42, 16.77], [-11.98, 11.32, 18.79], [-10.03, 4.25, 18.79], [-10.09, 2.9, 20.85], [-12.0, 1.34, 20.83], [-0.19, 11.25, 22.87], [-10.12, 4.27, 22.88], [-0.0, 5.24, 7.22], [-10.02, 9.75, 6.54], [-10.02, 8.52, 8.66], [-0.0, 7.09, 8.78], [-12.02, 5.65, 10.78], [-10.02, 9.89, 10.74], [-10.02, 8.5, 12.76], [0.0, 7.08, 12.76], [0.0, 5.67, 14.76], [-10.02, 9.92, 14.76], [-10.02, 8.5, 16.77], [-12.02, 7.08, 16.77], [-11.99, 5.7, 18.8], [-10.01, 9.86, 18.82], [-9.99, 8.63, 21.0], [-11.97, 7.12, 20.83], [-0.21, 5.65, 22.77], [-9.99, 10.05, 23.02], [-10.16, 7.35, 41.51], [-8.94, 9.25, 41.0], [-11.82, 7.36, 40.88], [-1.5, 11.13, 40.34], [-9.01, 9.25, 38.64], [-1.64, 7.36, 37.95], [-10.67, 9.25, 37.94], [-0.3, 9.24, 37.25], [-1.77, 7.35, 35.51], [-0.43, 9.25, 34.83], [-9.45, 7.36, 34.83], [-11.11, 11.15, 34.15], [-0.57, 9.24, 32.39], [-11.25, 7.36, 31.71], [-2.23, 9.25, 31.71], [-9.91, 9.26, 31.03], [-11.41, 7.32, 29.29], [-10.0, 9.21, 28.7], [-1.02, 7.3, 28.56], [-2.72, 11.3, 27.88], [-10.08, 9.44, 26.37], [-2.6, 7.52, 25.42], [-11.82, 9.49, 26.13], [-1.52, 9.34, 26.03], [-4.14, 7.35, 41.51], [-2.93, 9.25, 41.0], [-5.81, 7.36, 40.88], [-7.52, 11.13, 40.34], [-3.0, 9.25, 38.64], [-7.65, 7.36, 37.95], [-4.66, 9.25, 37.94], [-6.31, 9.24, 37.25], [-7.79, 7.35, 35.51], [-6.44, 9.25, 34.83], [-3.44, 7.36, 34.83], [-5.1, 11.15, 34.15], [-6.58, 9.24, 32.39], [-5.23, 7.36, 31.71], [-8.24, 9.25, 31.71], [-3.89, 9.26, 31.03], [-5.4, 7.4, 29.21], [-3.96, 9.26, 28.52], [-7.06, 7.35, 28.5], [-8.69, 11.21, 28.2], [-4.07, 9.28, 26.1], [-9.15, 7.47, 25.44], [-5.79, 9.07, 25.73], [-7.56, 8.96, 25.6], [-10.16, 11.13, 41.51], [-8.94, 1.69, 41.0], [-11.82, 11.14, 40.88], [-1.5, 3.58, 40.34], [-9.01, 1.69, 38.64], [-1.64, 11.13, 37.95], [-10.67, 1.69, 37.94], [-0.3, 1.69, 37.25], [-1.77, 11.13, 35.51], [-0.43, 1.69, 34.83], [-9.45, 11.14, 34.83], [-11.11, 3.6, 34.15], [-0.57, 1.68, 32.39], [-11.25, 11.14, 31.71], [-2.23, 1.69, 31.71], [-9.91, 1.71, 31.03], [-11.46, 11.11, 29.3], [-10.19, 1.7, 28.58], [-1.06, 11.19, 28.58], [-2.77, 3.6, 27.58], [-9.96, 1.7, 26.18], [-2.72, 11.15, 25.49], [-11.46, 1.28, 25.29], [-0.84, 0.77, 24.29], [-4.14, 11.13, 41.51], [-2.93, 1.69, 41.0], [-5.81, 11.14, 40.88], [-7.52, 3.58, 40.34], [-3.0, 1.69, 38.64], [-7.65, 11.13, 37.95], [-4.66, 1.69, 37.94], [-6.31, 1.69, 37.25], [-7.79, 11.13, 35.51], [-6.44, 1.69, 34.83], [-3.44, 11.14, 34.83], [-5.1, 3.6, 34.15], [-6.58, 1.68, 32.39], [-5.23, 11.14, 31.71], [-8.24, 1.69, 31.71], [-3.89, 1.71, 31.03], [-5.31, 11.14, 29.27], [-4.09, 1.72, 28.57], [-7.02, 11.18, 28.78], [-8.67, 3.5, 27.93], [-4.44, 1.67, 25.92], [-8.5, 11.01, 25.84], [-5.97, 1.5, 24.92], [-7.66, 1.25, 24.17], [-10.16, 3.57, 41.51], [-8.94, 5.47, 41.0], [-11.82, 3.58, 40.88], [-1.5, 7.36, 40.34], [-9.01, 5.47, 38.64], [-1.64, 3.58, 37.95], [-10.67, 5.47, 37.94], [-0.3, 5.46, 37.25], [-1.77, 3.57, 35.51], [-0.43, 5.47, 34.83], [-9.45, 3.58, 34.83], [-11.11, 7.37, 34.15], [-0.57, 5.46, 32.39], [-11.25, 3.58, 31.71], [-2.23, 5.47, 31.71], [-9.91, 5.48, 31.03], [-11.57, 3.6, 29.24], [-10.04, 5.43, 28.6], [-1.15, 3.61, 28.41], [-2.67, 7.28, 27.85], [-10.09, 5.22, 26.24], [-3.48, 3.65, 25.34], [-11.63, 5.66, 25.43], [-0.78, 6.4, 24.28], [-4.14, 3.57, 41.51], [-2.93, 5.47, 41.0], [-5.81, 3.58, 40.88], [-7.52, 7.36, 40.34], [-3.0, 5.47, 38.64], [-7.65, 3.58, 37.95], [-4.66, 5.47, 37.94], [-6.31, 5.46, 37.25], [-7.79, 3.57, 35.51], [-6.44, 5.47, 34.83], [-3.44, 3.58, 34.83], [-5.1, 7.37, 34.15], [-6.58, 5.46, 32.39], [-5.23, 3.58, 31.71], [-8.24, 5.47, 31.71], [-3.89, 5.48, 31.03], [-5.37, 3.62, 29.26], [-4.07, 5.53, 28.55], [-7.03, 3.56, 28.61], [-8.75, 7.29, 27.86], [-4.31, 5.66, 26.0], [-8.69, 3.5, 25.51], [-5.98, 5.87, 25.28], [-7.66, 5.84, 24.51]], "largest_force_eV_per_A": 0.078}, "notes_on_the_results": {"warnings": ["The joined cell has rearranged, moving an atom of O in LaCuO₂ by 1.3 Å, and another search could end elsewhere."]}, "run_times": ["structure search with the learned potential PET-MAD and D3 (252 atoms): 324 s on 16 vCPUs (Intel Xeon).", "r²SCAN+rVV10 potentials and edges of a bulk crystal in our DFT code, 2 runs (2 to 4 atoms): 4 to 9 s each on 16 vCPUs (AMD EPYC, Intel Xeon).", "HSE06 band edges of a bulk crystal in our DFT code, 2 runs (2 to 4 atoms): 6 to 7 s each on 16 vCPUs (AMD EPYC).", "r²SCAN+rVV10 relaxation of a slab in our DFT code, 3 runs (108 to 252 atoms): 74 to 898 s each on 16 vCPUs (AMD EPYC).", "r²SCAN+rVV10 single point of a slab in our DFT code, 3 runs (108 to 252 atoms): 44 to 446 s each on 16 vCPUs (AMD EPYC, Intel Xeon)."]}